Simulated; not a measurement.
{"material": "P6₃/mmc Hf(0001) on Fm-3m Li₂Te(111)", "family": "metals on semiconductors and insulators", "design": {"substrate": "Li2Te", "film": "Hf", "fit": 1}, "method": "One abrupt interface between two stoichiometric slabs in vacuum, at 0 K, with the film strained to the substrate. Indices are on the axes of each space group's standard setting. Each crystal was relaxed beforehand in r²SCAN+rVV10 in VASP. The learned potential PET-MAD ranked its faces and endings, and with D3 chose the arrangement, and but for magnetic metals and some other magnets set the film's thinning and inner displacements and each slab's far face, which DFT holds as they are. r²SCAN+rVV10 in our DFT code (PAW, 480 eV, dipole correction) relaxed up to 6 Å on each side of the interface, and the same atoms of each slab alone, for up to three pairs of endings. The values are those of the pair with the highest work of separation less the cost of its two cuts, which is the potential's less what the bare slabs gain in DFT. Band edges are those of the unstrained bulk crystals in HSE06, plus any spin–orbit shift from r²SCAN in VASP, lined up by the atoms' potentials in each slab's middle, and followed to the interface along any field there.", "check_against_measurements": {"summary": "The barriers were compared with published measurements on 249 pairs, whatever face was measured and with a pair's two barriers related by its measured gap, and were 0.45 eV off for electrons and 0.53 for holes (root mean square), with the largest misses on wide gaps. Their differences between two substrates under one metal beat predicting none, though for electrons only narrowly without the gaps of over 5 eV, but those between two metals on one substrate didn't: they were 0.44 eV off against 0.38, though 70% of those measured at 0.2 eV or more had the right sign. The works were compared with those of 62 pairs, mostly from liquid drops on ceramics or glass and then raised by 28% (the median by which the solid metals' calculated surface energies exceed their liquids' measured surface tensions), and were 0.76 J/m² too high on average, most of all on nitrides, SiC and diamond, and their differences were worse than predicting none (1.04 against 0.54 J/m²). The dipole is unchecked. Where two metals' barriers were calculated to differ by 0.65 eV or more, the measured difference was typically a third of that, so a ranking of metals is the calculation's, and may not hold in real contacts. The 25 electron barriers that were calculated at 0.6 eV or less, with 1.5 eV or more for holes, were 0.5 eV too low on average. About a fifth of the library was added after this comparison: most of its magnets, ordered alloys and semimetals, every crystal of over 24 atoms, and those with Pr, Nd or a noble gas. Eleven electron barriers with those metals, seven of them Cr's, were then 0.77 eV off, or 0.43 without Cr on BN, which was 2.2 eV too low. Three more were stopped unfinished.", "properties": {"electron barrier": {"bar": "missed, with an error in a change of substrate of 0.63 eV, against a bar of 0.40 and 1.31 for predicting no change", "least_change_taken_as_resolved": "0.65 eV"}, "hole barrier": {"bar": "missed, with an error in a change of substrate of 0.80 eV, against a bar of 0.40 and 1.71 for predicting no change", "least_change_taken_as_resolved": "0.8 eV"}}, "failed": {"a barrier's change between two metals on one substrate": "an error of 0.44 eV, against a bar of 0.40 and 0.38 for predicting no change", "work of separation": "an error in a change of 1.04 J/m², against a bar of 0.45 and 0.54 for predicting no change"}}, "known_limit": "Against measurements of liquid metals on crystals with a gap, this method's works of separation did worse than predicting no change. They are those of ideal, clean faces, and can be many times the measured ones, above all on diamond, SiC and nitrides. Our DFT code often warns that a k-mesh, which is shifted off Γ, lacks the crystal's symmetry. For 107 bulk crystals with that warning, the HSE06 gaps were within 0.1 eV of VASP's. Its effect on the slabs is untested.", "warnings": ["Nothing tests how far the two crystals would react in time, or whether this interface could be grown. Other faces, endings or oxygen contents can give very different values."], "substrate": {"formula": "Li2Te", "space_group": "Fm-3m", "lattice_lengths_A": [6.484, 6.484, 6.484], "face": "(111)", "cells_in_the_ending": 1, "outer_planes_before_relaxing": "Li, Te at 0.9 Å, Li at 1.9 Å", "on_the_relaxed_bare_face": "each element's outermost atom lies at a depth of 0.0 Å for Li and 0.7 Å for Te", "hse06_gap_eV": 2.92, "r2scan_rvv10_gap_without_spin_orbit_coupling_eV": 2.86, "spin_orbit_coupling_included": true, "bare_ionisation_energy_eV": 4.59, "bare_electron_affinity_eV": 1.67}, "film": {"formula": "Hf", "space_group": "P6_3/mmc", "lattice_lengths_A": [3.183, 3.183, 5.022], "face": "(0001)", "cells_in_the_ending": 1, "outer_planes_before_relaxing": "Hf, Hf at 2.5 Å", "note": "The lattice lengths are the unstrained crystal's, and the bare levels the strained film's.", "bare_work_function_eV": 4.76}, "fit": "9 cells of Hf(0001) on 4 of Li₂Te(111), with [2-1-10] along [10-1], in 72.8 Å² and 105 atoms; the film is strained by −4.0% and −4.0% in the plane and +1.6% along its normal", "values": {"electron_barrier_eV": 0.59, "hole_barrier_eV": 2.33, "work_of_separation_J_per_m2": 0.89, "shortest_distance_across_A": 2.71, "interface_dipole_eV": 2.5}, "standard_errors": {}, "definitions": {"electron_barrier_eV": "The substrate's conduction edge less the Fermi level.", "hole_barrier_eV": "The Fermi level less the substrate's valence edge.", "work_of_separation_J_per_m2": "The energy to part the interface into two relaxed slabs, with the film still strained.", "shortest_distance_across_A": "The shortest distance between an atom of the substrate and one of the film.", "interface_dipole_eV": "How far joining raises the film's levels against the substrate's, from where a common vacuum level puts them."}, "search": ["the learned potential PET-MAD, with D3's dispersion, relaxed 32 placings, and has a work of separation of 1.09 J/m² for this one", "Li₂Te ends, before relaxing and in one cell of its face, in Li, Te at 0.9 Å, Li at 1.9 Å", "Hf ends, before relaxing and in one cell of its face, in Hf, Hf at 2.5 Å"], "other_endings": [], "bonding": "shortest distance across 2.71 Å (Hf–Li, the film's atom first); contacts within 1.17 times their covalent radii and 0.7 Å of both atoms' shortest: Hf–Li 13.7 per nm² at 2.71–3.28 Å, Hf–Te 12.4 per nm² at 3.01–3.65 Å", "structure": {"cell_A": [[9.17, 0.0, 0.0], [-4.585, 7.941, 0.0], [0.0, 0.0, 43.2]], "symbols": "Li Te Li Li Te Li Li Te Li Li Te Li Li Te Li Li Te Li Li Te Li Li Te Li Li Te Li Li Te Li Li Te Li Li Te Li Li Te Li Li Te Li Li Te Li Li Te Li Li Te Li Li Te Li Li Te Li Li Te Li Hf Hf Hf Hf Hf Hf Hf Hf Hf Hf Hf Hf Hf Hf Hf Hf Hf Hf Hf Hf Hf Hf Hf Hf Hf Hf Hf Hf Hf Hf Hf Hf Hf Hf Hf Hf Hf Hf Hf Hf Hf Hf Hf Hf Hf", "substrate_atoms": 60, "positions_from_the_learned_potential_A": [[2.3, 1.33, 7.21], [0.0, 2.65, 7.87], [-2.29, 3.98, 8.84], [-0.0, 2.65, 10.69], [-2.29, 3.97, 11.62], [2.29, 1.32, 12.56], [-2.29, 3.97, 14.43], [2.29, 1.32, 15.37], [0.0, 2.65, 16.3], [2.29, 1.32, 18.17], [-0.04, 2.62, 19.14], [-2.3, 3.98, 20.03], [-0.05, 2.62, 21.95], [-4.47, 7.89, 23.0], [2.29, 1.5, 23.26], [0.01, 5.3, 7.21], [-2.29, 6.62, 7.87], [0.01, 0.0, 8.84], [-2.29, 6.62, 10.69], [-4.58, 7.94, 11.62], [-0.0, 5.29, 12.56], [-4.58, 7.94, 14.43], [-0.0, 5.29, 15.37], [-2.29, 6.62, 16.3], [-0.0, 5.29, 18.17], [-2.29, 6.61, 19.12], [-4.58, 7.94, 20.02], [-2.29, 6.61, 21.82], [-2.29, 4.07, 23.03], [0.13, 5.22, 23.26], [6.88, 1.33, 7.21], [4.59, 2.65, 7.87], [2.3, 3.98, 8.84], [4.58, 2.65, 10.69], [2.29, 3.97, 11.62], [6.88, 1.32, 12.56], [2.29, 3.97, 14.43], [6.88, 1.32, 15.37], [4.58, 2.65, 16.3], [6.88, 1.32, 18.17], [4.63, 2.62, 19.14], [2.29, 3.97, 19.69], [4.64, 2.62, 21.95], [-0.11, 7.89, 23.01], [6.89, 1.28, 23.47], [4.59, 5.3, 7.21], [2.3, 6.62, 7.87], [4.59, 0.0, 8.84], [2.29, 6.62, 10.69], [0.0, 7.94, 11.62], [4.58, 5.29, 12.56], [0.0, 7.94, 14.43], [4.58, 5.29, 15.37], [2.29, 6.62, 16.3], [4.58, 5.29, 18.17], [2.29, 6.67, 19.13], [-0.02, 7.93, 20.03], [2.29, 6.68, 21.95], [2.3, 3.98, 22.33], [4.45, 5.23, 23.25], [0.77, 6.65, 35.99], [2.3, 7.53, 33.52], [0.77, 6.65, 30.92], [2.3, 7.51, 28.42], [0.8, 6.62, 25.82], [3.82, 6.65, 35.99], [-3.82, 7.53, 33.52], [3.83, 6.65, 30.92], [-3.8, 7.52, 28.21], [3.78, 6.62, 25.81], [-2.29, 6.65, 35.99], [-0.76, 7.53, 33.52], [-2.28, 6.65, 30.92], [-0.78, 7.52, 28.22], [-2.3, 6.65, 25.38], [2.29, 4.0, 35.99], [3.83, 4.88, 33.52], [2.3, 4.0, 30.92], [3.8, 4.88, 28.33], [2.29, 4.0, 25.35], [5.35, 4.0, 35.99], [-2.29, 4.88, 33.52], [5.36, 4.0, 30.92], [-2.29, 4.91, 28.22], [5.3, 3.99, 25.83], [-0.76, 4.0, 35.99], [0.77, 4.88, 33.52], [-0.76, 4.0, 30.92], [0.79, 4.88, 28.34], [-0.72, 3.99, 25.83], [3.82, 1.36, 35.99], [5.35, 2.24, 33.52], [3.83, 1.36, 30.92], [5.33, 2.25, 28.42], [3.81, 1.39, 25.83], [6.88, 1.36, 35.99], [-0.76, 2.24, 33.52], [6.89, 1.36, 30.92], [-0.74, 2.25, 28.42], [6.87, 1.36, 26.18], [0.77, 1.36, 35.99], [2.3, 2.24, 33.52], [0.77, 1.36, 30.92], [2.29, 2.26, 28.33], [0.77, 1.4, 25.82]], "relaxed_positions_A": [[2.3, 1.33, 7.21], [0.0, 2.65, 7.87], [-2.29, 3.98, 8.84], [-0.0, 2.65, 10.69], [-2.29, 3.97, 11.62], [2.29, 1.32, 12.56], [-2.29, 3.97, 14.43], [2.29, 1.32, 15.37], [0.0, 2.65, 16.3], [2.29, 1.32, 18.17], [-0.04, 2.63, 19.11], [-2.3, 3.99, 20.06], [-0.06, 2.63, 21.95], [-4.49, 7.9, 23.0], [2.3, 1.5, 23.27], [0.01, 5.3, 7.21], [-2.29, 6.62, 7.87], [0.01, 0.0, 8.84], [-2.29, 6.62, 10.69], [-4.58, 7.94, 11.62], [0.0, 5.29, 12.56], [-4.58, 7.94, 14.43], [0.0, 5.29, 15.37], [-2.29, 6.62, 16.3], [0.0, 5.29, 18.17], [-2.29, 6.62, 19.1], [-4.57, 7.93, 20.06], [-2.29, 6.62, 21.84], [-2.29, 4.08, 23.0], [0.13, 5.24, 23.28], [6.88, 1.33, 7.21], [4.59, 2.65, 7.87], [2.3, 3.98, 8.84], [4.58, 2.65, 10.69], [2.29, 3.97, 11.62], [6.88, 1.32, 12.56], [2.29, 3.97, 14.43], [6.88, 1.32, 15.37], [4.58, 2.65, 16.3], [6.88, 1.32, 18.17], [4.62, 2.63, 19.11], [2.29, 3.97, 19.75], [4.64, 2.63, 21.97], [-0.09, 7.9, 23.0], [6.86, 1.34, 23.67], [4.59, 5.3, 7.21], [2.3, 6.62, 7.87], [4.59, 0.0, 8.84], [2.29, 6.62, 10.69], [0.0, 7.94, 11.62], [4.58, 5.29, 12.56], [0.0, 7.94, 14.43], [4.58, 5.29, 15.37], [2.29, 6.62, 16.3], [4.58, 5.29, 18.17], [2.29, 6.66, 19.11], [-0.02, 7.94, 20.06], [2.29, 6.7, 21.96], [2.28, 3.99, 22.38], [4.45, 5.22, 23.27], [0.78, 6.63, 36.05], [2.31, 7.51, 33.57], [0.78, 6.64, 30.98], [2.29, 7.43, 28.49], [0.84, 6.65, 25.85], [3.84, 6.63, 36.05], [-3.8, 7.51, 33.57], [3.84, 6.64, 30.98], [-3.83, 7.53, 28.23], [3.76, 6.64, 25.83], [-2.28, 6.63, 36.05], [-0.75, 7.51, 33.57], [-2.27, 6.64, 30.98], [-0.77, 7.53, 28.21], [-2.29, 6.65, 25.63], [2.31, 3.99, 36.05], [3.84, 4.87, 33.57], [2.31, 3.99, 30.98], [3.79, 4.86, 28.31], [2.28, 4.0, 25.38], [5.36, 3.99, 36.05], [-2.28, 4.87, 33.57], [5.37, 3.99, 30.98], [-2.3, 4.88, 28.21], [5.31, 3.92, 25.85], [-0.75, 3.99, 36.05], [0.78, 4.87, 33.57], [-0.74, 3.99, 30.98], [0.78, 4.87, 28.33], [-0.73, 3.93, 25.86], [3.84, 1.34, 36.05], [5.37, 2.22, 33.57], [3.84, 1.34, 30.98], [5.29, 2.27, 28.49], [3.87, 1.42, 25.85], [6.89, 1.34, 36.05], [-0.75, 2.22, 33.57], [6.9, 1.34, 30.98], [-0.68, 2.28, 28.49], [6.91, 1.34, 26.38], [0.78, 1.34, 36.05], [2.31, 2.22, 33.57], [0.78, 1.34, 30.98], [2.29, 2.27, 28.31], [0.73, 1.41, 25.83]], "largest_force_eV_per_A": 0.054}, "run_times": ["structure search with the learned potential PET-MAD and D3 (105 atoms): 142 s on 16 vCPUs (AMD EPYC).", "r²SCAN+rVV10 potentials and edges of a bulk crystal in our DFT code (3 atoms): 5 s on 16 vCPUs (AMD EPYC).", "HSE06 band edges of a bulk crystal in our DFT code (3 atoms): 6 s on 16 vCPUs (Intel Xeon).", "r²SCAN+rVV10 relaxation of a slab in our DFT code, 3 runs (45 to 105 atoms): 22 to 238 s each on 16 vCPUs (Intel Xeon).", "r²SCAN+rVV10 single point of a slab in our DFT code, 3 runs (45 to 105 atoms): 50 to 456 s each on 16 vCPUs (Intel Xeon)."]}